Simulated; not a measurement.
{"series": "Thermal ALD on Ni(111) from Ni(EtCp)2", "what_changes": "the co-reactant", "about": "These values are gathered from the members' own records, and the series may have further members that aren't given here. A pair of members is compared in the methods that have both. The methods disagree on it if two put it in opposite orders, each by more than any stated margin, and it's otherwise too close to tell if one is within that margin. Signs are counted likewise. A percentage is null where the mean size is within the margin. Agreement between methods doesn't show that they're right.", "quantities": [{"quantity": "the lowest temperature at which the film grows, limited or not, in K", "methods_and_checks": ["Our own mean-field simulations of thermal ALD on one face of the film, every 25 °C from 50 to 650 °C, with rate constants from plane-wave DFT: rev-vdW-DF2's structures and vibrations, and each functional's single points. Doses are 10 Pa of the precursor for 2 s and 100 Pa of each co-reactant for 10 s. optB88-vdW is close kin to rev-vdW-DF2, and RPBE has no dispersion, which can give a molecule a false barrier to landing. The model has only the film's own surface and buries free carbon only where a quantity says so, so it can miss the decomposition that ends a real window. It assumes that by-products never return, so that an uphill cycle can run, that a dose of Si or B limits itself, and that just one layer of a compound film can react in a cycle, and mixes freely. It also assumes that H and a co-reactant's own species don't crowd the precursor's, though in DFT's layers they do. Many windows rest on that, so a note gives rev-vdW-DF2's value with shared crowding where it differs. Each cycle has its own list of steps, whose choice can change a carbon-bearing precursor's growth hundreds of times, and decide whether there is any. A full layer can jam, since a step's products need their whole size in it, which can give a false lack of growth. Growth can be very sensitive to those sizes: making one residue 7% smaller cut one cycle's a hundredfold, and giving fragments that differ only in H their own sizes, in place of one, moved some onsets by over 200 K, in several functionals alike. Growth counts as the film's where it's near its composition, the precursor doesn't go on depositing with its residues, and no one foreign solid stays favoured, with over one atom a nm² of its foreign elements on the face, through all the doses (in unlimited growth, the precursor's) of the last cycle, or of most of the last ones where they swing. One usually is after some dose, so a real film may be impure. Growth doesn't count as self-limited where a longer dose of the precursor, or of a co-reactant with Al or Zn, was found to raise the deposit steeply, to several layers. All four functionals put every checked deposition from a halide, a carbonyl or RuO4 too far uphill, by about half of its enthalpy's mean size, so a lack of growth, or etching, may be false even where they agree. This model missed our pass mark against published processes (70% of each outcome right, and temperatures within 50 K, better than guessing their median and 75% in order). So did an earlier version, whose cases guided its changes. It ran at its own doses, on flat faces, and is fitted to no case, but wasn't built blind to any. Growth counted, self-limited or not, at any temperature that the paper tried, unless one foreign solid stayed favoured. The figures are rev-vdW-DF2's. Its new cases are too few for a pass. Of 6 processes that grew the metal, it grew it in 3, but all of those are just old cases with one more dose. In 6 that grew an oxide or a nitride, it grew no metal, but nothing else either. For 7 precursors, its temperatures of decomposition were a mean 219 K from the published ones (42% of the absolute temperature; +162 K with its sign), or 120 K (23%; +40 K) if their carbon can become graphite, against 85 K for guessing their median. Many of the published ones are only upper bounds, and one is disputed. On the old cases, which are no test of the changes, it grew the metal in 19 of the 24 that did (RPBE in 4, and rev-vdW-DF2 in 2 if every adsorbate crowds every other), and wrongly in 3 of the 11 that didn't. It was off by 78 K (16%; +58 K) in 18 lowest reported temperatures of growth, against 47 K for guessing, and by 267 K (50%; +255 K) in 8 of decomposition, or 126 K (24%; +37 K) with graphite, against 86 K. Temperatures outside 50 to 650 °C count as those ends, and without graphite 9 of the 15 precursors didn't decompose below 650 °C. Most of the processes that grew the metal burn the ligands of Ru, Rh or Ir, and none confirms the model's growth from a chloride, or of a silicide or an aluminide. The model also missed our pass mark on published processes for Co, Cu, Ni, Pt, W and four nitrides, with no silicide or aluminide among them. They were listed beforehand, but the model was then changed after runs on closely related cycles, and a few weren't calculated. In rev-vdW-DF2 it grew the metal in 13 of 15 that did (7 if every adsorbate crowds every other, and 4 in RPBE), though two of those were only a Cu precursor's own decomposition. The count stayed at 13 until more of nitrogen's steps were added, which made it 14, but that came after these results had been seen, so the gain is no test. It grew the metal in just 2 of 12 more that had been set aside as poorer tests. It grew a conducting nitride in 2 of 10 that did, and only from 450 °C. Of 28 that gave an oxide, another nitride or nothing, it wrongly grew the conductor in 11 (4 with that crowding), and nothing in 14. With O₂ or O₃ as the only co-reactant, all 12 processes of Co, Cu, Ni and W really gave oxides, but it gave the metal in 7. It was off by a mean 122 K (23% of the absolute temperature; +89 K with its sign) in 11 lowest reported temperatures of growth, most of all on the nitrides, against 79 K for guessing their median. In 11 temperatures of decomposition, many only bounds and none on Cu or Ni, it was off by 264 K (51%; +264 K), or 135 K (26%; +84 K) with graphite, against 66 K. Those figures count as 650 °C the 2 that didn't grow below that, and the 7 that didn't decompose (1 with graphite)."], "members": [{"member": "(CH3)2NNH2", "note": "None up to 923 K in rev-vdW-DF2, r²SCAN+rVV10, optB88-vdW and RPBE. The precursor's carbon has no sink in the model's main runs, so any that stays shuts the face, and limits the growth by assumption. A lack of deposition by the precursor alone, or a window's upper end, is therefore no sign that it's stable. In the other limit, if its carbon can also become graphite with no barrier, which may be too easy, the precursor alone first goes on depositing at 350 °C in rev-vdW-DF2. Only bare C atoms and chains become graphite, so any other fragments can jam the face, and delay that by over 100 K."}, {"member": "(CH3)3CNH2", "note": "None up to 923 K in rev-vdW-DF2, r²SCAN+rVV10, optB88-vdW and RPBE. The precursor's carbon has no sink in the model's main runs, so any that stays shuts the face, and limits the growth by assumption. A lack of deposition by the precursor alone, or a window's upper end, is therefore no sign that it's stable. In the other limit, if its carbon can also become graphite with no barrier, which may be too easy, the precursor alone first goes on depositing at 350 °C in rev-vdW-DF2. Only bare C atoms and chains become graphite, so any other fragments can jam the face, and delay that by over 100 K."}, {"member": "CH3CH(CH3)OH", "note": "None up to 923 K in rev-vdW-DF2, r²SCAN+rVV10, optB88-vdW and RPBE. With no Hubbard U, rev-vdW-DF2 forms NiO from its elements with a static energy of -1.50 eV, 40% less in size than r²SCAN+rVV10's -2.51, so it may miss an oxide. The precursor's carbon has no sink in the model's main runs, so any that stays shuts the face, and limits the growth by assumption. A lack of deposition by the precursor alone, or a window's upper end, is therefore no sign that it's stable. In the other limit, if its carbon can also become graphite with no barrier, which may be too easy, the precursor alone first goes on depositing at 350 °C in rev-vdW-DF2. Only bare C atoms and chains become graphite, so any other fragments can jam the face, and delay that by over 100 K."}, {"member": "CH3CH2I and then H2", "note": "None up to 923 K in RPBE. With shared crowding, 698 K. At 500 °C rev-vdW-DF2 favours solid C after Ni(EtCp)2, by 1.13 eV an atom; and C after CH3CH2I, by 1.20 eV an atom. The model keeps such atoms on top, for another dose to remove, so a real film may be less pure, or that solid. The precursor's carbon has no sink in the model's main runs, so any that stays shuts the face, and limits the growth by assumption. A lack of deposition by the precursor alone, or a window's upper end, is therefore no sign that it's stable. In the other limit, if its carbon can also become graphite with no barrier, which may be too easy, the precursor alone first goes on depositing at 350 °C in rev-vdW-DF2. Only bare C atoms and chains become graphite, so any other fragments can jam the face, and delay that by over 100 K. At 400 °C in r²SCAN+rVV10, where no growth is given, Ni starts to deposit within 200 more cycles, though perhaps not as the pure film. A functional was run so long at one temperature at most, so growth may start late at others too.", "rev-vdW-DF2": 773.0, "r²SCAN+rVV10": 698.0, "optB88-vdW": 823.0}, {"member": "CH3CH2OH", "note": "None up to 923 K in rev-vdW-DF2, r²SCAN+rVV10, optB88-vdW and RPBE. The cycles already deposit from 898 K in optB88-vdW (solid C), and only the favouring of that solid keeps this from counting. How much of it would form wasn't calculated. With no Hubbard U, rev-vdW-DF2 forms NiO from its elements with a static energy of -1.50 eV, 40% less in size than r²SCAN+rVV10's -2.51, so it may miss an oxide. The precursor's carbon has no sink in the model's main runs, so any that stays shuts the face, and limits the growth by assumption. A lack of deposition by the precursor alone, or a window's upper end, is therefore no sign that it's stable. In the other limit, if its carbon can also become graphite with no barrier, which may be too easy, the precursor alone first goes on depositing at 350 °C in rev-vdW-DF2. Only bare C atoms and chains become graphite, so any other fragments can jam the face, and delay that by over 100 K."}, {"member": "CH3OH", "note": "None up to 923 K in rev-vdW-DF2, r²SCAN+rVV10, optB88-vdW and RPBE. The cycles already deposit from 923 K in rev-vdW-DF2 (solid C) and 898 K in optB88-vdW (solid C), and only the favouring of that solid keeps this from counting. How much of it would form wasn't calculated. With no Hubbard U, rev-vdW-DF2 forms NiO from its elements with a static energy of -1.50 eV, 40% less in size than r²SCAN+rVV10's -2.51, so it may miss an oxide. The precursor's carbon has no sink in the model's main runs, so any that stays shuts the face, and limits the growth by assumption. A lack of deposition by the precursor alone, or a window's upper end, is therefore no sign that it's stable. In the other limit, if its carbon can also become graphite with no barrier, which may be too easy, the precursor alone first goes on depositing at 350 °C in rev-vdW-DF2. Only bare C atoms and chains become graphite, so any other fragments can jam the face, and delay that by over 100 K."}, {"member": "H2", "note": "None up to 923 K in RPBE. The cycles already deposit from 673 K in rev-vdW-DF2 (solid C), 673 K in r²SCAN+rVV10 (solid C) and 698 K in optB88-vdW (solid C), and only the favouring of that solid keeps this from counting. How much of it would form wasn't calculated. The precursor's carbon has no sink in the model's main runs, so any that stays shuts the face, and limits the growth by assumption. A lack of deposition by the precursor alone, or a window's upper end, is therefore no sign that it's stable. In the other limit, if its carbon can also become graphite with no barrier, which may be too easy, the precursor alone first goes on depositing at 350 °C in rev-vdW-DF2. Only bare C atoms and chains become graphite, so any other fragments can jam the face, and delay that by over 100 K. At 350 °C in r²SCAN+rVV10 the cycles don't settle, but swing, and their mean is given. Such swings need the model's uniform layer, and may not be real.", "rev-vdW-DF2": 698.0, "r²SCAN+rVV10": 698.0, "optB88-vdW": 723.0}, {"member": "H2O", "note": "None up to 923 K in RPBE. With shared crowding, none. The cycles already deposit from 598 K in rev-vdW-DF2 (solid C), 573 K in r²SCAN+rVV10 (solid C) and 598 K in optB88-vdW (solid C), and only the favouring of that solid keeps this from counting. How much of it would form wasn't calculated. At 375 °C rev-vdW-DF2 favours solid C after Ni(EtCp)2, by 0.91 eV an atom. The model keeps such atoms on top, for another dose to remove, so a real film may be less pure, or that solid. With no Hubbard U, rev-vdW-DF2 forms NiO from its elements with a static energy of -1.50 eV, 40% less in size than r²SCAN+rVV10's -2.51, so it may miss an oxide. The precursor's carbon has no sink in the model's main runs, so any that stays shuts the face, and limits the growth by assumption. A lack of deposition by the precursor alone, or a window's upper end, is therefore no sign that it's stable. In the other limit, if its carbon can also become graphite with no barrier, which may be too easy, the precursor alone first goes on depositing at 350 °C in rev-vdW-DF2. Only bare C atoms and chains become graphite, so any other fragments can jam the face, and delay that by over 100 K. At 300 °C in rev-vdW-DF2; 250 to 275 °C in r²SCAN+rVV10 the cycles don't settle, but swing, and their mean is given. Such swings need the model's uniform layer, and may not be real.", "rev-vdW-DF2": 623.0, "r²SCAN+rVV10": 648.0, "optB88-vdW": 623.0}, {"member": "H2O2", "note": "None up to 923 K in RPBE. With shared crowding, none. The cycles already deposit from 473 K in rev-vdW-DF2 (solid C), 473 K in r²SCAN+rVV10 (solid C) and 448 K in optB88-vdW (solid C), and only the favouring of that solid keeps this from counting. How much of it would form wasn't calculated. At 325 °C rev-vdW-DF2 favours solid C after Ni(EtCp)2, by 0.88 eV an atom; and NiO after H2O2, by 0.12 eV an atom. The model keeps such atoms on top, for another dose to remove, so a real film may be less pure, or that solid. With no Hubbard U, rev-vdW-DF2 forms NiO from its elements with a static energy of -1.50 eV, 40% less in size than r²SCAN+rVV10's -2.51, so it may miss an oxide. The precursor's carbon has no sink in the model's main runs, so any that stays shuts the face, and limits the growth by assumption. A lack of deposition by the precursor alone, or a window's upper end, is therefore no sign that it's stable. In the other limit, if its carbon can also become graphite with no barrier, which may be too easy, the precursor alone first goes on depositing at 350 °C in rev-vdW-DF2. Only bare C atoms and chains become graphite, so any other fragments can jam the face, and delay that by over 100 K.", "rev-vdW-DF2": 498.0, "r²SCAN+rVV10": 548.0, "optB88-vdW": 498.0}, {"member": "HCHO", "note": "None up to 923 K in rev-vdW-DF2, r²SCAN+rVV10, optB88-vdW and RPBE. The cycles already deposit from 498 K in r²SCAN+rVV10 (solid C), and only the favouring of that solid keeps this from counting. How much of it would form wasn't calculated. With no Hubbard U, rev-vdW-DF2 forms NiO from its elements with a static energy of -1.50 eV, 40% less in size than r²SCAN+rVV10's -2.51, so it may miss an oxide. The precursor's carbon has no sink in the model's main runs, so any that stays shuts the face, and limits the growth by assumption. A lack of deposition by the precursor alone, or a window's upper end, is therefore no sign that it's stable. In the other limit, if its carbon can also become graphite with no barrier, which may be too easy, the precursor alone first goes on depositing at 350 °C in rev-vdW-DF2. Only bare C atoms and chains become graphite, so any other fragments can jam the face, and delay that by over 100 K."}, {"member": "HCOOH", "note": "None up to 923 K in RPBE. With shared crowding, 748 K. The cycles already deposit from 648 K in rev-vdW-DF2 (solid C), 698 K in r²SCAN+rVV10 (solid C) and 673 K in optB88-vdW (solid C), and only the favouring of that solid keeps this from counting. How much of it would form wasn't calculated. With no Hubbard U, rev-vdW-DF2 forms NiO from its elements with a static energy of -1.50 eV, 40% less in size than r²SCAN+rVV10's -2.51, so it may miss an oxide. The precursor's carbon has no sink in the model's main runs, so any that stays shuts the face, and limits the growth by assumption. A lack of deposition by the precursor alone, or a window's upper end, is therefore no sign that it's stable. In the other limit, if its carbon can also become graphite with no barrier, which may be too easy, the precursor alone first goes on depositing at 350 °C in rev-vdW-DF2. Only bare C atoms and chains become graphite, so any other fragments can jam the face, and delay that by over 100 K.", "rev-vdW-DF2": 698.0, "r²SCAN+rVV10": 748.0, "optB88-vdW": 723.0}, {"member": "HI and then H2", "note": "None up to 923 K in rev-vdW-DF2, r²SCAN+rVV10, optB88-vdW and RPBE. With shared crowding, 698 K. The precursor's carbon has no sink in the model's main runs, so any that stays shuts the face, and limits the growth by assumption. A lack of deposition by the precursor alone, or a window's upper end, is therefore no sign that it's stable. In the other limit, if its carbon can also become graphite with no barrier, which may be too easy, the precursor alone first goes on depositing at 350 °C in rev-vdW-DF2. Only bare C atoms and chains become graphite, so any other fragments can jam the face, and delay that by over 100 K. At 350 °C in r²SCAN+rVV10 the cycles don't settle, but swing, and their mean is given. Such swings need the model's uniform layer, and may not be real."}, {"member": "N2H4", "note": "None up to 923 K in RPBE. With shared crowding, 748 K. The cycles already deposit from 623 K in r²SCAN+rVV10 (solid C) and 623 K in optB88-vdW (solid C), and only the favouring of that solid keeps this from counting. How much of it would form wasn't calculated. At 375 °C rev-vdW-DF2 favours solid C after Ni(EtCp)2, by 0.97 eV an atom; and Ni3N (which is unstable to its elements at 300 °C, and so stands for an impure film) after N2H4, by 0.10 eV an atom. The model keeps such atoms on top, for another dose to remove, so a real film may be less pure, or that solid. The precursor's carbon has no sink in the model's main runs, so any that stays shuts the face, and limits the growth by assumption. A lack of deposition by the precursor alone, or a window's upper end, is therefore no sign that it's stable. In the other limit, if its carbon can also become graphite with no barrier, which may be too easy, the precursor alone first goes on depositing at 350 °C in rev-vdW-DF2. Only bare C atoms and chains become graphite, so any other fragments can jam the face, and delay that by over 100 K. Near or below the simulated amounts of N*, DFT's layers rebuild the face or react, so their saturation is unsure, and a real face may go on reacting.", "rev-vdW-DF2": 623.0, "r²SCAN+rVV10": 673.0, "optB88-vdW": 673.0}, {"member": "N2O", "note": "None up to 923 K in RPBE. With shared crowding, none. The cycles already deposit from 498 K in rev-vdW-DF2 (solid C), 473 K in r²SCAN+rVV10 (solid C) and 473 K in optB88-vdW (solid C), and only the favouring of that solid keeps this from counting. How much of it would form wasn't calculated. At 350 °C rev-vdW-DF2 favours solid C after Ni(EtCp)2, by 0.85 eV an atom. The model keeps such atoms on top, for another dose to remove, so a real film may be less pure, or that solid. With no Hubbard U, rev-vdW-DF2 forms NiO from its elements with a static energy of -1.50 eV, 40% less in size than r²SCAN+rVV10's -2.51, so it may miss an oxide. The precursor's carbon has no sink in the model's main runs, so any that stays shuts the face, and limits the growth by assumption. A lack of deposition by the precursor alone, or a window's upper end, is therefore no sign that it's stable. In the other limit, if its carbon can also become graphite with no barrier, which may be too easy, the precursor alone first goes on depositing at 350 °C in rev-vdW-DF2. Only bare C atoms and chains become graphite, so any other fragments can jam the face, and delay that by over 100 K.", "rev-vdW-DF2": 548.0, "r²SCAN+rVV10": 523.0, "optB88-vdW": 548.0}, {"member": "NH3", "note": "None up to 923 K in RPBE. With shared crowding, none. The cycles already deposit from 623 K in r²SCAN+rVV10 (solid C) and 623 K in optB88-vdW (solid C), and only the favouring of that solid keeps this from counting. How much of it would form wasn't calculated. At 375 °C rev-vdW-DF2 favours solid C after Ni(EtCp)2, by 0.97 eV an atom; and Ni3N (which is unstable to its elements at 300 °C, and so stands for an impure film) after NH3, by 0.04 eV an atom. The model keeps such atoms on top, for another dose to remove, so a real film may be less pure, or that solid. The precursor's carbon has no sink in the model's main runs, so any that stays shuts the face, and limits the growth by assumption. A lack of deposition by the precursor alone, or a window's upper end, is therefore no sign that it's stable. In the other limit, if its carbon can also become graphite with no barrier, which may be too easy, the precursor alone first goes on depositing at 350 °C in rev-vdW-DF2. Only bare C atoms and chains become graphite, so any other fragments can jam the face, and delay that by over 100 K. Near or below the simulated amounts of N*, DFT's layers rebuild the face or react, so their saturation is unsure, and a real face may go on reacting.", "rev-vdW-DF2": 623.0, "r²SCAN+rVV10": 673.0, "optB88-vdW": 648.0}, {"member": "NH3 and then H2", "note": "None up to 923 K in RPBE. With shared crowding, 698 K. The cycles already deposit from 623 K in optB88-vdW (solid C), and only the favouring of that solid keeps this from counting. How much of it would form wasn't calculated. At 375 °C rev-vdW-DF2 favours solid C after Ni(EtCp)2, by 0.98 eV an atom; and Ni3N (which is unstable to its elements at 300 °C, and so stands for an impure film) after NH3, by 0.04 eV an atom. The model keeps such atoms on top, for another dose to remove, so a real film may be less pure, or that solid. The precursor's carbon has no sink in the model's main runs, so any that stays shuts the face, and limits the growth by assumption. A lack of deposition by the precursor alone, or a window's upper end, is therefore no sign that it's stable. In the other limit, if its carbon can also become graphite with no barrier, which may be too easy, the precursor alone first goes on depositing at 350 °C in rev-vdW-DF2. Only bare C atoms and chains become graphite, so any other fragments can jam the face, and delay that by over 100 K.", "rev-vdW-DF2": 623.0, "r²SCAN+rVV10": 623.0, "optB88-vdW": 648.0}, {"member": "O2", "note": "None up to 923 K in RPBE. With shared crowding, none. The cycles already deposit from 423 K in rev-vdW-DF2 (solid C) and 473 K in r²SCAN+rVV10 (solid C), and only the favouring of that solid keeps this from counting. How much of it would form wasn't calculated. At 300 °C rev-vdW-DF2 favours solid C after Ni(EtCp)2, by 0.93 eV an atom; and NiO after O2, by 0.41 eV an atom. The model keeps such atoms on top, for another dose to remove, so a real film may be less pure, or that solid. With O2 or O3 alone, all 12 checked published processes of Co, Cu, Ni and W gave oxides, which can't grow in these cycles, so the growth of metallic Ni is probably false. With no Hubbard U, rev-vdW-DF2 forms NiO from its elements with a static energy of -1.50 eV, 40% less in size than r²SCAN+rVV10's -2.51, so it may miss an oxide. The precursor's carbon has no sink in the model's main runs, so any that stays shuts the face, and limits the growth by assumption. A lack of deposition by the precursor alone, or a window's upper end, is therefore no sign that it's stable. In the other limit, if its carbon can also become graphite with no barrier, which may be too easy, the precursor alone first goes on depositing at 350 °C in rev-vdW-DF2. Only bare C atoms and chains become graphite, so any other fragments can jam the face, and delay that by over 100 K. NiO leaves as fast as its vapour pressure in the model allows at 550 to 650 °C in RPBE. That rate is an upper bound, and the pressure can be several powers of ten off, so any etching, onset or end of growth there is unsure. Near or below the simulated amounts of O*, DFT's layers rebuild the face or react, so their saturation is unsure, and a real face may go on reacting.", "rev-vdW-DF2": 448.0, "r²SCAN+rVV10": 498.0, "optB88-vdW": 448.0}, {"member": "O2 and then CH3OH", "note": "None up to 923 K in RPBE. With shared crowding, 648 K. The cycles already deposit from 398 K in rev-vdW-DF2 (solid C), and only the favouring of that solid keeps this from counting. How much of it would form wasn't calculated. At 300 °C rev-vdW-DF2 favours solid C after Ni(EtCp)2, by 0.95 eV an atom; and NiO after O2, by 0.41 eV an atom; and C after CH3OH, by 0.57 eV an atom. The model keeps such atoms on top, for another dose to remove, so a real film may be less pure, or that solid. With no Hubbard U, rev-vdW-DF2 forms NiO from its elements with a static energy of -1.50 eV, 40% less in size than r²SCAN+rVV10's -2.51, so it may miss an oxide. The precursor's carbon has no sink in the model's main runs, so any that stays shuts the face, and limits the growth by assumption. A lack of deposition by the precursor alone, or a window's upper end, is therefore no sign that it's stable. In the other limit, if its carbon can also become graphite with no barrier, which may be too easy, the precursor alone first goes on depositing at 350 °C in rev-vdW-DF2. Only bare C atoms and chains become graphite, so any other fragments can jam the face, and delay that by over 100 K. NiO leaves as fast as its vapour pressure in the model allows at 550 to 650 °C in RPBE. That rate is an upper bound, and the pressure can be several powers of ten off, so any etching, onset or end of growth there is unsure. Near or below the simulated amounts of O*, DFT's layers rebuild the face or react, so their saturation is unsure, and a real face may go on reacting.", "rev-vdW-DF2": 448.0, "r²SCAN+rVV10": 498.0, "optB88-vdW": 423.0}, {"member": "O2 and then H2", "note": "None up to 923 K in RPBE. With shared crowding, 373 K. The cycles already deposit from 373 K in rev-vdW-DF2 (solid C), and only the favouring of that solid keeps this from counting. How much of it would form wasn't calculated. At 275 °C rev-vdW-DF2 favours solid C after Ni(EtCp)2, by 1.00 eV an atom; and NiO after O2, by 0.42 eV an atom. The model keeps such atoms on top, for another dose to remove, so a real film may be less pure, or that solid. With no Hubbard U, rev-vdW-DF2 forms NiO from its elements with a static energy of -1.50 eV, 40% less in size than r²SCAN+rVV10's -2.51, so it may miss an oxide. The precursor's carbon has no sink in the model's main runs, so any that stays shuts the face, and limits the growth by assumption. A lack of deposition by the precursor alone, or a window's upper end, is therefore no sign that it's stable. In the other limit, if its carbon can also become graphite with no barrier, which may be too easy, the precursor alone first goes on depositing at 350 °C in rev-vdW-DF2. Only bare C atoms and chains become graphite, so any other fragments can jam the face, and delay that by over 100 K. NiO leaves as fast as its vapour pressure in the model allows at 550 to 650 °C in RPBE. That rate is an upper bound, and the pressure can be several powers of ten off, so any etching, onset or end of growth there is unsure. At 75 °C in optB88-vdW the cycles don't settle, but swing, and their mean is given. Such swings need the model's uniform layer, and may not be real.", "rev-vdW-DF2": 398.0, "r²SCAN+rVV10": 398.0, "optB88-vdW": 398.0}, {"member": "O2 and then NH3", "note": "None up to 923 K in RPBE. With shared crowding, 648 K. The cycles already deposit from 423 K in rev-vdW-DF2 (solid C) and 398 K in r²SCAN+rVV10 (solid C), and only the favouring of that solid keeps this from counting. How much of it would form wasn't calculated. At 300 °C rev-vdW-DF2 favours solid C after Ni(EtCp)2, by 0.93 eV an atom; and NiO after O2, by 0.41 eV an atom; and NiO after NH3, by 0.06 eV an atom. The model keeps such atoms on top, for another dose to remove, so a real film may be less pure, or that solid. With no Hubbard U, rev-vdW-DF2 forms NiO from its elements with a static energy of -1.50 eV, 40% less in size than r²SCAN+rVV10's -2.51, so it may miss an oxide. The precursor's carbon has no sink in the model's main runs, so any that stays shuts the face, and limits the growth by assumption. A lack of deposition by the precursor alone, or a window's upper end, is therefore no sign that it's stable. In the other limit, if its carbon can also become graphite with no barrier, which may be too easy, the precursor alone first goes on depositing at 350 °C in rev-vdW-DF2. Only bare C atoms and chains become graphite, so any other fragments can jam the face, and delay that by over 100 K. NiO leaves as fast as its vapour pressure in the model allows at 550 to 650 °C in RPBE. That rate is an upper bound, and the pressure can be several powers of ten off, so any etching, onset or end of growth there is unsure. Near or below the simulated amounts of O*, DFT's layers rebuild the face or react, so their saturation is unsure, and a real face may go on reacting.", "rev-vdW-DF2": 448.0, "r²SCAN+rVV10": 498.0, "optB88-vdW": 448.0}, {"member": "O3", "note": "None up to 923 K in RPBE. With shared crowding, none. The cycles already deposit from 423 K in rev-vdW-DF2 (solid C) and 473 K in r²SCAN+rVV10 (solid C), and only the favouring of that solid keeps this from counting. How much of it would form wasn't calculated. At 300 °C rev-vdW-DF2 favours solid C after Ni(EtCp)2, by 0.93 eV an atom; and NiO after O3, by 0.45 eV an atom. The model keeps such atoms on top, for another dose to remove, so a real film may be less pure, or that solid. With O2 or O3 alone, all 12 checked published processes of Co, Cu, Ni and W gave oxides, which can't grow in these cycles, so the growth of metallic Ni is probably false. With no Hubbard U, rev-vdW-DF2 forms NiO from its elements with a static energy of -1.50 eV, 40% less in size than r²SCAN+rVV10's -2.51, so it may miss an oxide. The precursor's carbon has no sink in the model's main runs, so any that stays shuts the face, and limits the growth by assumption. A lack of deposition by the precursor alone, or a window's upper end, is therefore no sign that it's stable. In the other limit, if its carbon can also become graphite with no barrier, which may be too easy, the precursor alone first goes on depositing at 350 °C in rev-vdW-DF2. Only bare C atoms and chains become graphite, so any other fragments can jam the face, and delay that by over 100 K. NiO leaves as fast as its vapour pressure in the model allows at 550 to 650 °C in RPBE. That rate is an upper bound, and the pressure can be several powers of ten off, so any etching, onset or end of growth there is unsure. Near or below the simulated amounts of O*, DFT's layers rebuild the face or react, so their saturation is unsure, and a real face may go on reacting.", "rev-vdW-DF2": 448.0, "r²SCAN+rVV10": 498.0, "optB88-vdW": 448.0}, {"member": "O3 and then H2", "note": "None up to 923 K in RPBE. With shared crowding, 373 K. The cycles already deposit from 373 K in rev-vdW-DF2 (solid C), and only the favouring of that solid keeps this from counting. How much of it would form wasn't calculated. At 275 °C rev-vdW-DF2 favours solid C after Ni(EtCp)2, by 1.00 eV an atom; and NiO after O3, by 0.46 eV an atom. The model keeps such atoms on top, for another dose to remove, so a real film may be less pure, or that solid. With no Hubbard U, rev-vdW-DF2 forms NiO from its elements with a static energy of -1.50 eV, 40% less in size than r²SCAN+rVV10's -2.51, so it may miss an oxide. The precursor's carbon has no sink in the model's main runs, so any that stays shuts the face, and limits the growth by assumption. A lack of deposition by the precursor alone, or a window's upper end, is therefore no sign that it's stable. In the other limit, if its carbon can also become graphite with no barrier, which may be too easy, the precursor alone first goes on depositing at 350 °C in rev-vdW-DF2. Only bare C atoms and chains become graphite, so any other fragments can jam the face, and delay that by over 100 K. NiO leaves as fast as its vapour pressure in the model allows at 550 to 650 °C in RPBE. That rate is an upper bound, and the pressure can be several powers of ten off, so any etching, onset or end of growth there is unsure. At 75 °C in optB88-vdW the cycles don't settle, but swing, and their mean is given. Such swings need the model's uniform layer, and may not be real.", "rev-vdW-DF2": 398.0, "r²SCAN+rVV10": 398.0, "optB88-vdW": 398.0}, {"member": "chd", "note": "None up to 923 K in RPBE. Perhaps lower in rev-vdW-DF2, r²SCAN+rVV10 and optB88-vdW. With shared crowding, none. At 75 °C rev-vdW-DF2 favours solid C after Ni(EtCp)2, by 0.88 eV an atom. The model keeps such atoms on top, for another dose to remove, so a real film may be less pure, or that solid. The precursor's carbon has no sink in the model's main runs, so any that stays shuts the face, and limits the growth by assumption. A lack of deposition by the precursor alone, or a window's upper end, is therefore no sign that it's stable. In the other limit, if its carbon can also become graphite with no barrier, which may be too easy, the precursor alone first goes on depositing at 350 °C in rev-vdW-DF2. Only bare C atoms and chains become graphite, so any other fragments can jam the face, and delay that by over 100 K.", "rev-vdW-DF2": 323.0, "r²SCAN+rVV10": 323.0, "optB88-vdW": 323.0}], "agreement": {"margin": 25.0, "all methods": {"on_each_member's_sign": {"agree": 16, "disagree": 0}, "on_each_pair's_order": {"agree": 93, "disagree": 1, "too_close_to_tell": 26}}, "r²SCAN+rVV10 against rev-vdW-DF2": {"on_each_member's_sign": {"agree": 16, "disagree": 0}, "on_each_pair's_order": {"agree": 95, "disagree": 1, "too_close_to_tell": 24}, "mean_difference": 20.3, "mean_absolute_difference_as_percent_of_the_mean_size": 6.1, "mean_absolute_difference_in_changes_between_members_as_percent_of_their_mean_size": 25.4}, "optB88-vdW against rev-vdW-DF2": {"on_each_member's_sign": {"agree": 16, "disagree": 0}, "on_each_pair's_order": {"agree": 104, "disagree": 0, "too_close_to_tell": 16}, "mean_difference": 10.9, "mean_absolute_difference_as_percent_of_the_mean_size": 2.6, "mean_absolute_difference_in_changes_between_members_as_percent_of_their_mean_size": 14.1}}}, {"quantity": "the width of the film's window of self-limited growth up to 400 °C, in K (25 for each temperature in it)", "methods_and_checks": ["Our own mean-field simulations of thermal ALD on one face of the film, every 25 °C from 50 to 650 °C, with rate constants from plane-wave DFT: rev-vdW-DF2's structures and vibrations, and each functional's single points. Doses are 10 Pa of the precursor for 2 s and 100 Pa of each co-reactant for 10 s. optB88-vdW is close kin to rev-vdW-DF2, and RPBE has no dispersion, which can give a molecule a false barrier to landing. The model has only the film's own surface and buries free carbon only where a quantity says so, so it can miss the decomposition that ends a real window. It assumes that by-products never return, so that an uphill cycle can run, that a dose of Si or B limits itself, and that just one layer of a compound film can react in a cycle, and mixes freely. It also assumes that H and a co-reactant's own species don't crowd the precursor's, though in DFT's layers they do. Many windows rest on that, so a note gives rev-vdW-DF2's value with shared crowding where it differs. Each cycle has its own list of steps, whose choice can change a carbon-bearing precursor's growth hundreds of times, and decide whether there is any. A full layer can jam, since a step's products need their whole size in it, which can give a false lack of growth. Growth can be very sensitive to those sizes: making one residue 7% smaller cut one cycle's a hundredfold, and giving fragments that differ only in H their own sizes, in place of one, moved some onsets by over 200 K, in several functionals alike. Growth counts as the film's where it's near its composition, the precursor doesn't go on depositing with its residues, and no one foreign solid stays favoured, with over one atom a nm² of its foreign elements on the face, through all the doses (in unlimited growth, the precursor's) of the last cycle, or of most of the last ones where they swing. One usually is after some dose, so a real film may be impure. Growth doesn't count as self-limited where a longer dose of the precursor, or of a co-reactant with Al or Zn, was found to raise the deposit steeply, to several layers. All four functionals put every checked deposition from a halide, a carbonyl or RuO4 too far uphill, by about half of its enthalpy's mean size, so a lack of growth, or etching, may be false even where they agree. This model missed our pass mark against published processes (70% of each outcome right, and temperatures within 50 K, better than guessing their median and 75% in order). So did an earlier version, whose cases guided its changes. It ran at its own doses, on flat faces, and is fitted to no case, but wasn't built blind to any. Growth counted, self-limited or not, at any temperature that the paper tried, unless one foreign solid stayed favoured. The figures are rev-vdW-DF2's. Its new cases are too few for a pass. Of 6 processes that grew the metal, it grew it in 3, but all of those are just old cases with one more dose. In 6 that grew an oxide or a nitride, it grew no metal, but nothing else either. For 7 precursors, its temperatures of decomposition were a mean 219 K from the published ones (42% of the absolute temperature; +162 K with its sign), or 120 K (23%; +40 K) if their carbon can become graphite, against 85 K for guessing their median. Many of the published ones are only upper bounds, and one is disputed. On the old cases, which are no test of the changes, it grew the metal in 19 of the 24 that did (RPBE in 4, and rev-vdW-DF2 in 2 if every adsorbate crowds every other), and wrongly in 3 of the 11 that didn't. It was off by 78 K (16%; +58 K) in 18 lowest reported temperatures of growth, against 47 K for guessing, and by 267 K (50%; +255 K) in 8 of decomposition, or 126 K (24%; +37 K) with graphite, against 86 K. Temperatures outside 50 to 650 °C count as those ends, and without graphite 9 of the 15 precursors didn't decompose below 650 °C. Most of the processes that grew the metal burn the ligands of Ru, Rh or Ir, and none confirms the model's growth from a chloride, or of a silicide or an aluminide. The model also missed our pass mark on published processes for Co, Cu, Ni, Pt, W and four nitrides, with no silicide or aluminide among them. They were listed beforehand, but the model was then changed after runs on closely related cycles, and a few weren't calculated. In rev-vdW-DF2 it grew the metal in 13 of 15 that did (7 if every adsorbate crowds every other, and 4 in RPBE), though two of those were only a Cu precursor's own decomposition. The count stayed at 13 until more of nitrogen's steps were added, which made it 14, but that came after these results had been seen, so the gain is no test. It grew the metal in just 2 of 12 more that had been set aside as poorer tests. It grew a conducting nitride in 2 of 10 that did, and only from 450 °C. Of 28 that gave an oxide, another nitride or nothing, it wrongly grew the conductor in 11 (4 with that crowding), and nothing in 14. With O₂ or O₃ as the only co-reactant, all 12 processes of Co, Cu, Ni and W really gave oxides, but it gave the metal in 7. It was off by a mean 122 K (23% of the absolute temperature; +89 K with its sign) in 11 lowest reported temperatures of growth, most of all on the nitrides, against 79 K for guessing their median. In 11 temperatures of decomposition, many only bounds and none on Cu or Ni, it was off by 264 K (51%; +264 K), or 135 K (26%; +84 K) with graphite, against 66 K. Those figures count as 650 °C the 2 that didn't grow below that, and the 7 that didn't decompose (1 with graphite)."], "members": [{"member": "(CH3)2NNH2", "note": "The precursor's carbon has no sink in the model's main runs, so any that stays shuts the face, and limits the growth by assumption. A lack of deposition by the precursor alone, or a window's upper end, is therefore no sign that it's stable. In the other limit, if its carbon can also become graphite with no barrier, which may be too easy, the precursor alone first goes on depositing at 350 °C in rev-vdW-DF2. Only bare C atoms and chains become graphite, so any other fragments can jam the face, and delay that by over 100 K.", "rev-vdW-DF2": 0.0, "r²SCAN+rVV10": 0.0, "optB88-vdW": 0.0, "RPBE": 0.0}, {"member": "(CH3)3CNH2", "note": "The precursor's carbon has no sink in the model's main runs, so any that stays shuts the face, and limits the growth by assumption. A lack of deposition by the precursor alone, or a window's upper end, is therefore no sign that it's stable. In the other limit, if its carbon can also become graphite with no barrier, which may be too easy, the precursor alone first goes on depositing at 350 °C in rev-vdW-DF2. Only bare C atoms and chains become graphite, so any other fragments can jam the face, and delay that by over 100 K.", "rev-vdW-DF2": 0.0, "r²SCAN+rVV10": 0.0, "optB88-vdW": 0.0, "RPBE": 0.0}, {"member": "CH3CH(CH3)OH", "note": "With no Hubbard U, rev-vdW-DF2 forms NiO from its elements with a static energy of -1.50 eV, 40% less in size than r²SCAN+rVV10's -2.51, so it may miss an oxide. The precursor's carbon has no sink in the model's main runs, so any that stays shuts the face, and limits the growth by assumption. A lack of deposition by the precursor alone, or a window's upper end, is therefore no sign that it's stable. In the other limit, if its carbon can also become graphite with no barrier, which may be too easy, the precursor alone first goes on depositing at 350 °C in rev-vdW-DF2. Only bare C atoms and chains become graphite, so any other fragments can jam the face, and delay that by over 100 K.", "rev-vdW-DF2": 0.0, "r²SCAN+rVV10": 0.0, "optB88-vdW": 0.0, "RPBE": 0.0}, {"member": "CH3CH2I and then H2", "note": "The precursor's carbon has no sink in the model's main runs, so any that stays shuts the face, and limits the growth by assumption. A lack of deposition by the precursor alone, or a window's upper end, is therefore no sign that it's stable. In the other limit, if its carbon can also become graphite with no barrier, which may be too easy, the precursor alone first goes on depositing at 350 °C in rev-vdW-DF2. Only bare C atoms and chains become graphite, so any other fragments can jam the face, and delay that by over 100 K. At 400 °C in r²SCAN+rVV10, where no growth is given, Ni starts to deposit within 200 more cycles, though perhaps not as the pure film. A functional was run so long at one temperature at most, so growth may start late at others too.", "rev-vdW-DF2": 0.0, "r²SCAN+rVV10": 0.0, "optB88-vdW": 0.0, "RPBE": 0.0}, {"member": "CH3CH2OH", "note": "With no Hubbard U, rev-vdW-DF2 forms NiO from its elements with a static energy of -1.50 eV, 40% less in size than r²SCAN+rVV10's -2.51, so it may miss an oxide. The precursor's carbon has no sink in the model's main runs, so any that stays shuts the face, and limits the growth by assumption. A lack of deposition by the precursor alone, or a window's upper end, is therefore no sign that it's stable. In the other limit, if its carbon can also become graphite with no barrier, which may be too easy, the precursor alone first goes on depositing at 350 °C in rev-vdW-DF2. Only bare C atoms and chains become graphite, so any other fragments can jam the face, and delay that by over 100 K.", "rev-vdW-DF2": 0.0, "r²SCAN+rVV10": 0.0, "optB88-vdW": 0.0, "RPBE": 0.0}, {"member": "CH3OH", "note": "With no Hubbard U, rev-vdW-DF2 forms NiO from its elements with a static energy of -1.50 eV, 40% less in size than r²SCAN+rVV10's -2.51, so it may miss an oxide. The precursor's carbon has no sink in the model's main runs, so any that stays shuts the face, and limits the growth by assumption. A lack of deposition by the precursor alone, or a window's upper end, is therefore no sign that it's stable. In the other limit, if its carbon can also become graphite with no barrier, which may be too easy, the precursor alone first goes on depositing at 350 °C in rev-vdW-DF2. Only bare C atoms and chains become graphite, so any other fragments can jam the face, and delay that by over 100 K.", "rev-vdW-DF2": 0.0, "r²SCAN+rVV10": 0.0, "optB88-vdW": 0.0, "RPBE": 0.0}, {"member": "H2", "note": "The precursor's carbon has no sink in the model's main runs, so any that stays shuts the face, and limits the growth by assumption. A lack of deposition by the precursor alone, or a window's upper end, is therefore no sign that it's stable. In the other limit, if its carbon can also become graphite with no barrier, which may be too easy, the precursor alone first goes on depositing at 350 °C in rev-vdW-DF2. Only bare C atoms and chains become graphite, so any other fragments can jam the face, and delay that by over 100 K. At 350 °C in r²SCAN+rVV10 the cycles don't settle, but swing, and their mean is given. Such swings need the model's uniform layer, and may not be real.", "rev-vdW-DF2": 0.0, "r²SCAN+rVV10": 0.0, "optB88-vdW": 0.0, "RPBE": 0.0}, {"member": "H2O", "note": "With shared crowding, 0 K. The precursor's own deposition leaves 0 K of rev-vdW-DF2's window if its carbon can also become graphite with no barrier. At 375 °C rev-vdW-DF2 favours solid C after Ni(EtCp)2, by 0.91 eV an atom. The model keeps such atoms on top, for another dose to remove, so a real film may be less pure, or that solid. With no Hubbard U, rev-vdW-DF2 forms NiO from its elements with a static energy of -1.50 eV, 40% less in size than r²SCAN+rVV10's -2.51, so it may miss an oxide. The precursor's carbon has no sink in the model's main runs, so any that stays shuts the face, and limits the growth by assumption. A lack of deposition by the precursor alone, or a window's upper end, is therefore no sign that it's stable. In the other limit, if its carbon can also become graphite with no barrier, which may be too easy, the precursor alone first goes on depositing at 350 °C in rev-vdW-DF2. Only bare C atoms and chains become graphite, so any other fragments can jam the face, and delay that by over 100 K. At 300 °C in rev-vdW-DF2; 250 to 275 °C in r²SCAN+rVV10 the cycles don't settle, but swing, and their mean is given. Such swings need the model's uniform layer, and may not be real.", "rev-vdW-DF2": 75.0, "r²SCAN+rVV10": 50.0, "optB88-vdW": 75.0, "RPBE": 0.0}, {"member": "H2O2", "note": "With shared crowding, 0 K. The precursor's own deposition leaves 125 K of rev-vdW-DF2's window if its carbon can also become graphite with no barrier. At 325 °C rev-vdW-DF2 favours solid C after Ni(EtCp)2, by 0.88 eV an atom; and NiO after H2O2, by 0.12 eV an atom. The model keeps such atoms on top, for another dose to remove, so a real film may be less pure, or that solid. With no Hubbard U, rev-vdW-DF2 forms NiO from its elements with a static energy of -1.50 eV, 40% less in size than r²SCAN+rVV10's -2.51, so it may miss an oxide. The precursor's carbon has no sink in the model's main runs, so any that stays shuts the face, and limits the growth by assumption. A lack of deposition by the precursor alone, or a window's upper end, is therefore no sign that it's stable. In the other limit, if its carbon can also become graphite with no barrier, which may be too easy, the precursor alone first goes on depositing at 350 °C in rev-vdW-DF2. Only bare C atoms and chains become graphite, so any other fragments can jam the face, and delay that by over 100 K.", "rev-vdW-DF2": 200.0, "r²SCAN+rVV10": 150.0, "optB88-vdW": 200.0, "RPBE": 0.0}, {"member": "HCHO", "note": "With no Hubbard U, rev-vdW-DF2 forms NiO from its elements with a static energy of -1.50 eV, 40% less in size than r²SCAN+rVV10's -2.51, so it may miss an oxide. The precursor's carbon has no sink in the model's main runs, so any that stays shuts the face, and limits the growth by assumption. A lack of deposition by the precursor alone, or a window's upper end, is therefore no sign that it's stable. In the other limit, if its carbon can also become graphite with no barrier, which may be too easy, the precursor alone first goes on depositing at 350 °C in rev-vdW-DF2. Only bare C atoms and chains become graphite, so any other fragments can jam the face, and delay that by over 100 K.", "rev-vdW-DF2": 0.0, "r²SCAN+rVV10": 0.0, "optB88-vdW": 0.0, "RPBE": 0.0}, {"member": "HCOOH", "note": "With no Hubbard U, rev-vdW-DF2 forms NiO from its elements with a static energy of -1.50 eV, 40% less in size than r²SCAN+rVV10's -2.51, so it may miss an oxide. The precursor's carbon has no sink in the model's main runs, so any that stays shuts the face, and limits the growth by assumption. A lack of deposition by the precursor alone, or a window's upper end, is therefore no sign that it's stable. In the other limit, if its carbon can also become graphite with no barrier, which may be too easy, the precursor alone first goes on depositing at 350 °C in rev-vdW-DF2. Only bare C atoms and chains become graphite, so any other fragments can jam the face, and delay that by over 100 K.", "rev-vdW-DF2": 0.0, "r²SCAN+rVV10": 0.0, "optB88-vdW": 0.0, "RPBE": 0.0}, {"member": "HI and then H2", "note": "The precursor's carbon has no sink in the model's main runs, so any that stays shuts the face, and limits the growth by assumption. A lack of deposition by the precursor alone, or a window's upper end, is therefore no sign that it's stable. In the other limit, if its carbon can also become graphite with no barrier, which may be too easy, the precursor alone first goes on depositing at 350 °C in rev-vdW-DF2. Only bare C atoms and chains become graphite, so any other fragments can jam the face, and delay that by over 100 K. At 350 °C in r²SCAN+rVV10 the cycles don't settle, but swing, and their mean is given. Such swings need the model's uniform layer, and may not be real.", "rev-vdW-DF2": 0.0, "r²SCAN+rVV10": 0.0, "optB88-vdW": 0.0, "RPBE": 0.0}, {"member": "N2H4", "note": "With shared crowding, 0 K. The precursor's own deposition leaves 0 K of rev-vdW-DF2's window if its carbon can also become graphite with no barrier. At 375 °C rev-vdW-DF2 favours solid C after Ni(EtCp)2, by 0.97 eV an atom; and Ni3N (which is unstable to its elements at 300 °C, and so stands for an impure film) after N2H4, by 0.10 eV an atom. The model keeps such atoms on top, for another dose to remove, so a real film may be less pure, or that solid. The precursor's carbon has no sink in the model's main runs, so any that stays shuts the face, and limits the growth by assumption. A lack of deposition by the precursor alone, or a window's upper end, is therefore no sign that it's stable. In the other limit, if its carbon can also become graphite with no barrier, which may be too easy, the precursor alone first goes on depositing at 350 °C in rev-vdW-DF2. Only bare C atoms and chains become graphite, so any other fragments can jam the face, and delay that by over 100 K. Near or below the simulated amounts of N*, DFT's layers rebuild the face or react, so their saturation is unsure, and a real face may go on reacting.", "rev-vdW-DF2": 75.0, "r²SCAN+rVV10": 25.0, "optB88-vdW": 25.0, "RPBE": 0.0}, {"member": "N2O", "note": "With shared crowding, 0 K. The precursor's own deposition leaves 75 K of rev-vdW-DF2's window if its carbon can also become graphite with no barrier. At 350 °C rev-vdW-DF2 favours solid C after Ni(EtCp)2, by 0.85 eV an atom. The model keeps such atoms on top, for another dose to remove, so a real film may be less pure, or that solid. With no Hubbard U, rev-vdW-DF2 forms NiO from its elements with a static energy of -1.50 eV, 40% less in size than r²SCAN+rVV10's -2.51, so it may miss an oxide. The precursor's carbon has no sink in the model's main runs, so any that stays shuts the face, and limits the growth by assumption. A lack of deposition by the precursor alone, or a window's upper end, is therefore no sign that it's stable. In the other limit, if its carbon can also become graphite with no barrier, which may be too easy, the precursor alone first goes on depositing at 350 °C in rev-vdW-DF2. Only bare C atoms and chains become graphite, so any other fragments can jam the face, and delay that by over 100 K.", "rev-vdW-DF2": 150.0, "r²SCAN+rVV10": 175.0, "optB88-vdW": 150.0, "RPBE": 0.0}, {"member": "NH3", "note": "With shared crowding, 0 K. The precursor's own deposition leaves 0 K of rev-vdW-DF2's window if its carbon can also become graphite with no barrier. At 375 °C rev-vdW-DF2 favours solid C after Ni(EtCp)2, by 0.97 eV an atom; and Ni3N (which is unstable to its elements at 300 °C, and so stands for an impure film) after NH3, by 0.04 eV an atom. The model keeps such atoms on top, for another dose to remove, so a real film may be less pure, or that solid. The precursor's carbon has no sink in the model's main runs, so any that stays shuts the face, and limits the growth by assumption. A lack of deposition by the precursor alone, or a window's upper end, is therefore no sign that it's stable. In the other limit, if its carbon can also become graphite with no barrier, which may be too easy, the precursor alone first goes on depositing at 350 °C in rev-vdW-DF2. Only bare C atoms and chains become graphite, so any other fragments can jam the face, and delay that by over 100 K. Near or below the simulated amounts of N*, DFT's layers rebuild the face or react, so their saturation is unsure, and a real face may go on reacting.", "rev-vdW-DF2": 75.0, "r²SCAN+rVV10": 25.0, "optB88-vdW": 50.0, "RPBE": 0.0}, {"member": "NH3 and then H2", "note": "With shared crowding, 0 K. The precursor's own deposition leaves 0 K of rev-vdW-DF2's window if its carbon can also become graphite with no barrier. At 375 °C rev-vdW-DF2 favours solid C after Ni(EtCp)2, by 0.98 eV an atom; and Ni3N (which is unstable to its elements at 300 °C, and so stands for an impure film) after NH3, by 0.04 eV an atom. The model keeps such atoms on top, for another dose to remove, so a real film may be less pure, or that solid. The precursor's carbon has no sink in the model's main runs, so any that stays shuts the face, and limits the growth by assumption. A lack of deposition by the precursor alone, or a window's upper end, is therefore no sign that it's stable. In the other limit, if its carbon can also become graphite with no barrier, which may be too easy, the precursor alone first goes on depositing at 350 °C in rev-vdW-DF2. Only bare C atoms and chains become graphite, so any other fragments can jam the face, and delay that by over 100 K.", "rev-vdW-DF2": 75.0, "r²SCAN+rVV10": 75.0, "optB88-vdW": 50.0, "RPBE": 0.0}, {"member": "O2", "note": "With shared crowding, 0 K. The precursor's own deposition leaves 175 K of rev-vdW-DF2's window if its carbon can also become graphite with no barrier. At 300 °C rev-vdW-DF2 favours solid C after Ni(EtCp)2, by 0.93 eV an atom; and NiO after O2, by 0.41 eV an atom. The model keeps such atoms on top, for another dose to remove, so a real film may be less pure, or that solid. With O2 or O3 alone, all 12 checked published processes of Co, Cu, Ni and W gave oxides, which can't grow in these cycles, so the growth of metallic Ni is probably false. With no Hubbard U, rev-vdW-DF2 forms NiO from its elements with a static energy of -1.50 eV, 40% less in size than r²SCAN+rVV10's -2.51, so it may miss an oxide. The precursor's carbon has no sink in the model's main runs, so any that stays shuts the face, and limits the growth by assumption. A lack of deposition by the precursor alone, or a window's upper end, is therefore no sign that it's stable. In the other limit, if its carbon can also become graphite with no barrier, which may be too easy, the precursor alone first goes on depositing at 350 °C in rev-vdW-DF2. Only bare C atoms and chains become graphite, so any other fragments can jam the face, and delay that by over 100 K. NiO leaves as fast as its vapour pressure in the model allows at 550 to 650 °C in RPBE. That rate is an upper bound, and the pressure can be several powers of ten off, so any etching, onset or end of growth there is unsure. Near or below the simulated amounts of O*, DFT's layers rebuild the face or react, so their saturation is unsure, and a real face may go on reacting.", "rev-vdW-DF2": 250.0, "r²SCAN+rVV10": 200.0, "optB88-vdW": 250.0, "RPBE": 0.0}, {"member": "O2 and then CH3OH", "note": "With shared crowding, 25 K. The precursor's own deposition leaves 175 K of rev-vdW-DF2's window if its carbon can also become graphite with no barrier. At 300 °C rev-vdW-DF2 favours solid C after Ni(EtCp)2, by 0.95 eV an atom; and NiO after O2, by 0.41 eV an atom; and C after CH3OH, by 0.57 eV an atom. The model keeps such atoms on top, for another dose to remove, so a real film may be less pure, or that solid. With no Hubbard U, rev-vdW-DF2 forms NiO from its elements with a static energy of -1.50 eV, 40% less in size than r²SCAN+rVV10's -2.51, so it may miss an oxide. The precursor's carbon has no sink in the model's main runs, so any that stays shuts the face, and limits the growth by assumption. A lack of deposition by the precursor alone, or a window's upper end, is therefore no sign that it's stable. In the other limit, if its carbon can also become graphite with no barrier, which may be too easy, the precursor alone first goes on depositing at 350 °C in rev-vdW-DF2. Only bare C atoms and chains become graphite, so any other fragments can jam the face, and delay that by over 100 K. NiO leaves as fast as its vapour pressure in the model allows at 550 to 650 °C in RPBE. That rate is an upper bound, and the pressure can be several powers of ten off, so any etching, onset or end of growth there is unsure. Near or below the simulated amounts of O*, DFT's layers rebuild the face or react, so their saturation is unsure, and a real face may go on reacting.", "rev-vdW-DF2": 250.0, "r²SCAN+rVV10": 200.0, "optB88-vdW": 275.0, "RPBE": 0.0}, {"member": "O2 and then H2", "note": "With shared crowding, 175 K. The precursor's own deposition leaves 200 K of rev-vdW-DF2's window if its carbon can also become graphite with no barrier. At 275 °C rev-vdW-DF2 favours solid C after Ni(EtCp)2, by 1.00 eV an atom; and NiO after O2, by 0.42 eV an atom. The model keeps such atoms on top, for another dose to remove, so a real film may be less pure, or that solid. With no Hubbard U, rev-vdW-DF2 forms NiO from its elements with a static energy of -1.50 eV, 40% less in size than r²SCAN+rVV10's -2.51, so it may miss an oxide. The precursor's carbon has no sink in the model's main runs, so any that stays shuts the face, and limits the growth by assumption. A lack of deposition by the precursor alone, or a window's upper end, is therefore no sign that it's stable. In the other limit, if its carbon can also become graphite with no barrier, which may be too easy, the precursor alone first goes on depositing at 350 °C in rev-vdW-DF2. Only bare C atoms and chains become graphite, so any other fragments can jam the face, and delay that by over 100 K. NiO leaves as fast as its vapour pressure in the model allows at 550 to 650 °C in RPBE. That rate is an upper bound, and the pressure can be several powers of ten off, so any etching, onset or end of growth there is unsure. At 75 °C in optB88-vdW the cycles don't settle, but swing, and their mean is given. Such swings need the model's uniform layer, and may not be real.", "rev-vdW-DF2": 275.0, "r²SCAN+rVV10": 300.0, "optB88-vdW": 300.0, "RPBE": 0.0}, {"member": "O2 and then NH3", "note": "With shared crowding, 50 K. The precursor's own deposition leaves 175 K of rev-vdW-DF2's window if its carbon can also become graphite with no barrier. At 300 °C rev-vdW-DF2 favours solid C after Ni(EtCp)2, by 0.93 eV an atom; and NiO after O2, by 0.41 eV an atom; and NiO after NH3, by 0.06 eV an atom. The model keeps such atoms on top, for another dose to remove, so a real film may be less pure, or that solid. With no Hubbard U, rev-vdW-DF2 forms NiO from its elements with a static energy of -1.50 eV, 40% less in size than r²SCAN+rVV10's -2.51, so it may miss an oxide. The precursor's carbon has no sink in the model's main runs, so any that stays shuts the face, and limits the growth by assumption. A lack of deposition by the precursor alone, or a window's upper end, is therefore no sign that it's stable. In the other limit, if its carbon can also become graphite with no barrier, which may be too easy, the precursor alone first goes on depositing at 350 °C in rev-vdW-DF2. Only bare C atoms and chains become graphite, so any other fragments can jam the face, and delay that by over 100 K. NiO leaves as fast as its vapour pressure in the model allows at 550 to 650 °C in RPBE. That rate is an upper bound, and the pressure can be several powers of ten off, so any etching, onset or end of growth there is unsure. Near or below the simulated amounts of O*, DFT's layers rebuild the face or react, so their saturation is unsure, and a real face may go on reacting.", "rev-vdW-DF2": 250.0, "r²SCAN+rVV10": 200.0, "optB88-vdW": 250.0, "RPBE": 0.0}, {"member": "O3", "note": "With shared crowding, 0 K. The precursor's own deposition leaves 175 K of rev-vdW-DF2's window if its carbon can also become graphite with no barrier. At 300 °C rev-vdW-DF2 favours solid C after Ni(EtCp)2, by 0.93 eV an atom; and NiO after O3, by 0.45 eV an atom. The model keeps such atoms on top, for another dose to remove, so a real film may be less pure, or that solid. With O2 or O3 alone, all 12 checked published processes of Co, Cu, Ni and W gave oxides, which can't grow in these cycles, so the growth of metallic Ni is probably false. With no Hubbard U, rev-vdW-DF2 forms NiO from its elements with a static energy of -1.50 eV, 40% less in size than r²SCAN+rVV10's -2.51, so it may miss an oxide. The precursor's carbon has no sink in the model's main runs, so any that stays shuts the face, and limits the growth by assumption. A lack of deposition by the precursor alone, or a window's upper end, is therefore no sign that it's stable. In the other limit, if its carbon can also become graphite with no barrier, which may be too easy, the precursor alone first goes on depositing at 350 °C in rev-vdW-DF2. Only bare C atoms and chains become graphite, so any other fragments can jam the face, and delay that by over 100 K. NiO leaves as fast as its vapour pressure in the model allows at 550 to 650 °C in RPBE. That rate is an upper bound, and the pressure can be several powers of ten off, so any etching, onset or end of growth there is unsure. Near or below the simulated amounts of O*, DFT's layers rebuild the face or react, so their saturation is unsure, and a real face may go on reacting.", "rev-vdW-DF2": 250.0, "r²SCAN+rVV10": 200.0, "optB88-vdW": 250.0, "RPBE": 0.0}, {"member": "O3 and then H2", "note": "With shared crowding, 175 K. The precursor's own deposition leaves 200 K of rev-vdW-DF2's window if its carbon can also become graphite with no barrier. At 275 °C rev-vdW-DF2 favours solid C after Ni(EtCp)2, by 1.00 eV an atom; and NiO after O3, by 0.46 eV an atom. The model keeps such atoms on top, for another dose to remove, so a real film may be less pure, or that solid. With no Hubbard U, rev-vdW-DF2 forms NiO from its elements with a static energy of -1.50 eV, 40% less in size than r²SCAN+rVV10's -2.51, so it may miss an oxide. The precursor's carbon has no sink in the model's main runs, so any that stays shuts the face, and limits the growth by assumption. A lack of deposition by the precursor alone, or a window's upper end, is therefore no sign that it's stable. In the other limit, if its carbon can also become graphite with no barrier, which may be too easy, the precursor alone first goes on depositing at 350 °C in rev-vdW-DF2. Only bare C atoms and chains become graphite, so any other fragments can jam the face, and delay that by over 100 K. NiO leaves as fast as its vapour pressure in the model allows at 550 to 650 °C in RPBE. That rate is an upper bound, and the pressure can be several powers of ten off, so any etching, onset or end of growth there is unsure. At 75 °C in optB88-vdW the cycles don't settle, but swing, and their mean is given. Such swings need the model's uniform layer, and may not be real.", "rev-vdW-DF2": 275.0, "r²SCAN+rVV10": 300.0, "optB88-vdW": 300.0, "RPBE": 0.0}, {"member": "chd", "note": "With shared crowding, 0 K. At 75 °C rev-vdW-DF2 favours solid C after Ni(EtCp)2, by 0.88 eV an atom. The model keeps such atoms on top, for another dose to remove, so a real film may be less pure, or that solid. The precursor's carbon has no sink in the model's main runs, so any that stays shuts the face, and limits the growth by assumption. A lack of deposition by the precursor alone, or a window's upper end, is therefore no sign that it's stable. In the other limit, if its carbon can also become graphite with no barrier, which may be too easy, the precursor alone first goes on depositing at 350 °C in rev-vdW-DF2. Only bare C atoms and chains become graphite, so any other fragments can jam the face, and delay that by over 100 K.", "rev-vdW-DF2": 50.0, "r²SCAN+rVV10": 50.0, "optB88-vdW": 50.0, "RPBE": 0.0}], "agreement": {"margin": 25.0, "all methods but RPBE": {"on_each_member's_sign": {"agree": 11, "disagree": 0, "too_close_to_tell": 12}, "on_each_pair's_order": {"agree": 158, "disagree": 0, "too_close_to_tell": 95}}, "all methods": {"on_each_member's_sign": {"agree": 0, "disagree": 0, "too_close_to_tell": 23}, "on_each_pair's_order": {"agree": 0, "disagree": 0, "too_close_to_tell": 253}}, "r²SCAN+rVV10 against rev-vdW-DF2": {"on_each_member's_sign": {"agree": 11, "disagree": 0, "too_close_to_tell": 12}, "on_each_pair's_order": {"agree": 158, "disagree": 0, "too_close_to_tell": 95}, "mean_difference": -13.0, "mean_absolute_difference_as_percent_of_the_mean_size": 20.0, "mean_absolute_difference_in_changes_between_members_as_percent_of_their_mean_size": 23.9}, "optB88-vdW against rev-vdW-DF2": {"on_each_member's_sign": {"agree": 12, "disagree": 0, "too_close_to_tell": 11}, "on_each_pair's_order": {"agree": 173, "disagree": 0, "too_close_to_tell": 80}, "mean_difference": -1.09, "mean_absolute_difference_as_percent_of_the_mean_size": 7.8, "mean_absolute_difference_in_changes_between_members_as_percent_of_their_mean_size": 11.6}, "RPBE against rev-vdW-DF2": {"on_each_member's_sign": {"agree": 0, "disagree": 0, "too_close_to_tell": 23}, "on_each_pair's_order": {"agree": 0, "disagree": 0, "too_close_to_tell": 253}, "mean_difference": -97.8, "mean_absolute_difference_as_percent_of_the_mean_size": 100.0, "mean_absolute_difference_in_changes_between_members_as_percent_of_their_mean_size": 100.0}}}]}